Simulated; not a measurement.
{"series": "Adsorption of the compounds MF6 on bare hexagonal La₂O₃(0001)", "what_changes": "the central atom M", "about": "These values are gathered from the members' own records, and the series may have further members that aren't given here. A pair of members is compared in the methods that have both. The methods disagree on it if two put it in opposite orders, each by more than any stated margin, and it's otherwise too close to tell if one is within that margin. Signs are counted likewise. A percentage is null where the mean size is within the margin. Agreement between methods doesn't show that they're right.", "quantities": [{"quantity": "adsorption energy, in eV", "methods_and_checks": ["Plane-wave PAW DFT, with one adsorbate in a periodic slab's cell. A learned potential proposed the poses, r²SCAN+rVV10 relaxed the best, and the other functionals took its lowest structure, which they relaxed again on metals and left as it was elsewhere, so another form may be lower in them. Each value is for the lowest structure found in which the adsorbate stays whole, counted from the clean slab and the free adsorbate, and is negative for binding. A member that reacted in every start, or in effect in its lowest structure, is missing. Reactions weren't searched for and no barrier was calculated, so a member with no remark on a lower product may be only metastable too. Members can also differ in their cell, as each one's coverage shows, and unlike surfaces in their slab's thickness and in how fully they're ended."], "members": [{"member": "SF6", "note": "0.8 per nm²; F bonded to the surface's La at 2.94 Å; the search also met a lower product of a reaction, at -1.48 eV in r²SCAN+rVV10; its class is unchecked against measurements", "r²SCAN+rVV10": -0.31, "rev-vdW-DF2": -0.21, "RPBE-D3": -0.2, "HSE06-D3": -0.34, "ωB97M-V": -0.3}, {"member": "MoF6", "note": "0.8 per nm²; Mo bonded to the surface's O at 1.74 Å, with 1 Mo–F bond much stretched, with 1 La–O bond of the slab opened; the search also met a lower product of a reaction, at -4.04 eV in r²SCAN+rVV10; its class is unchecked against measurements; its own record has a doubt", "r²SCAN+rVV10": -3.05, "rev-vdW-DF2": -2.49, "RPBE-D3": -2.19, "HSE06-D3": -3.13, "ωB97M-V": -3.13}, {"member": "WF6", "note": "0.8 per nm²; W bonded to the surface's O at 1.77 Å, with 1 La–O bond of the slab opened; its class is unchecked against measurements", "r²SCAN+rVV10": -2.81, "rev-vdW-DF2": -2.25, "RPBE-D3": -1.76, "HSE06-D3": -2.89, "ωB97M-V": -2.86}], "agreement": {"margin": 0.05, "all methods": {"on_each_member's_sign": {"agree": 3, "disagree": 0}, "on_each_pair's_order": {"agree": 3, "disagree": 0}}, "rev-vdW-DF2 against r²SCAN+rVV10": {"on_each_member's_sign": {"agree": 3, "disagree": 0}, "on_each_pair's_order": {"agree": 3, "disagree": 0}, "mean_difference": 0.407, "mean_absolute_difference_as_percent_of_the_mean_size": 19.8, "mean_absolute_difference_in_changes_between_members_as_percent_of_their_mean_size": 16.8}, "RPBE-D3 against r²SCAN+rVV10": {"on_each_member's_sign": {"agree": 3, "disagree": 0}, "on_each_pair's_order": {"agree": 3, "disagree": 0}, "mean_difference": 0.673, "mean_absolute_difference_as_percent_of_the_mean_size": 32.7, "mean_absolute_difference_in_changes_between_members_as_percent_of_their_mean_size": 34.3}, "HSE06-D3 against r²SCAN+rVV10": {"on_each_member's_sign": {"agree": 3, "disagree": 0}, "on_each_pair's_order": {"agree": 3, "disagree": 0}, "mean_difference": -0.0633, "mean_absolute_difference_as_percent_of_the_mean_size": 3.1, "mean_absolute_difference_in_changes_between_members_as_percent_of_their_mean_size": 1.8}, "ωB97M-V against r²SCAN+rVV10": {"on_each_member's_sign": {"agree": 3, "disagree": 0}, "on_each_pair's_order": {"agree": 3, "disagree": 0}, "mean_difference": -0.04, "mean_absolute_difference_as_percent_of_the_mean_size": 2.3, "mean_absolute_difference_in_changes_between_members_as_percent_of_their_mean_size": 3.3}}}]}